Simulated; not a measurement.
{"formula": "Ta11W", "space_group": "Cmmm", "property": "plasma frequency and Fermi velocity", "method": {"name": "r²SCAN", "program": "The DFT code and BoltzTraP2 26.3.1", "known_error": "In our tests on 28 metals, its plasma frequencies missed the measured ones by 13% in the median and were mostly too high, most of all in the magnets Fe and FeSn, at 1.7 and 2.6 times the measured."}, "notes": ["BoltzTraP2 interpolated the bands from 2940 irreducible k-points. The sums over the Fermi surface are at 300 K, without spin–orbit coupling. The plasma frequency is Drude's, unscreened. All electrons are taken to have one mean free path λ, which isn't calculated. Correlations that make electrons heavier are left out."], "structure": {"cell": {"a": 4.652, "b": 13.973, "c": 6.588}, "sites": [["Ta", "2a", 0, 0, 0], ["Ta", "4i", 0, 0.3329, 0], ["Ta", "4j", 0, 0.331, 0.5], ["Ta", "4l", 0, 0.5, 0.2558], ["Ta", "8n", 0, 0.1636, 0.2526], ["W", "2d", 0, 0, 0.5]], "relaxed_in": "r²SCAN", "starting_structure": "a guess, made by putting other elements into another crystal's structure, and relaxing or resizing it with learned potentials"}, "values": {"plasma_frequency_eV": 6.86, "rms_fermi_velocity_1e5_m_per_s": 5.29, "resistivity_times_mean_free_path_1e-16_ohm_m2": 5.93, "lowest_plasma_frequency_eV": 6.3, "highest_plasma_frequency_eV": 7.77, "resistivity_times_mean_free_path_along_best_axis_1e-16_ohm_m2": 4.59, "resistivity_times_mean_free_path_along_worst_axis_1e-16_ohm_m2": 7.08}, "ground_state": {"method": "r²SCAN", "program": "dft", "energy_above_hull_meV_per_atom": 14, "magnetic_order": "none"}, "notes_on_the_results": {"notes": ["The plasma frequency is 7.77 eV along c, 6.42 along b and 6.30 along a, with a root mean square of 6.86. On their own k-mesh, these sums have 1.15 states per eV and atom at the Fermi level.", "The resistivity times λ is 4.59 × 10⁻¹⁶ Ω m² along c, 6.82 along b and 7.08 along a, with a harmonic mean of 5.93."]}, "run_times": {"this_property": ["r²SCAN single point with band energies, 11 runs (12 atoms, 192 k-points): from 12 s (bands at 72 k-points) to 35 s (bands at 1,134 k-points) on 16 vCPUs (AMD EPYC), summing to 4.2 min.", "BoltzTraP2, band interpolation and Boltzmann transport, 5 runs (12 atoms, 14 bands): from 11 s (72 irreducible k-points) to 51 s (2,940 irreducible k-points) on 4 vCPUs (AMD EPYC), summing to 1.8 min.", "Together these used 75 vCPU-minutes."]}}